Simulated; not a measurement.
{"formula": "Sr2LaCu6", "space_group": "P6/mmm", "property": "orbital make-up of the electronic states", "method": {"name": "r²SCAN, with Löwdin's projections of the states", "program": "our DFT code", "known_error": "In our tests on 61 crystals, our DFT code and VASP agreed within 0.05 eV on a centre and 1 point on a share nine times in ten, but another choice of orbitals often changes a share by 10 to 60% of itself, and typically moves a centre by 0.1 eV, or by 0.3 for an early metal's d and 0.7 for a metal's p."}, "notes": ["Our DFT code projects the states on free atoms' orbitals, made orthogonal by Löwdin's method, and our own script averages over energy, so counts and shares are approximate.", "A shell's centre is the mean energy of the middle 80% of its filled states, over all its element's atoms, and its marks are the means around their 10% and 90% points. Its count includes its share of the bonds, so a formally empty shell has one too.", "Energies are from the Fermi level, and states are counted down to −12 eV, or −17 for La 5d. A shell may have gaps between its marks, so its centre is a mean and needn't be a level. Weight in a distant band can pull a mark far out, and the centre too.", "Densities of states are of both spins, and are converged to about 5%, except beside narrow peaks and in dips. Those at the Fermi level are averaged over about 0.1 eV, so beside a steep edge they take in its tail.", "The empty d shell of Sr is projected on for the shares, and not for the counts.", "The d shells of Sr and La are wide enough to take in part of the neighbours' states, so their weight in the filled states and at the Fermi level can be too high.", "The f shell of La is empty in the free atom, so its count is mixed in from other states, and its weight in the filled states and at the Fermi level depends much on the projection."], "caution": "Some of these results are doubtful; see the notes after them.", "structure": {"cell": {"a": 7.381, "c": 4.113}, "sites": [["Sr", "2c", "1/3", "2/3", 0], ["La", "1a", 0, 0, 0], ["Cu", "6k", 0.3305, 0, 0.5]], "relaxed_in": "r²SCAN", "starting_structure": "a guess, made by putting other elements into a known structure and scaling its cell"}, "values": {"filled_shells": {"La 5d": {"electrons_per_atom": 2.4, "centre_eV": -2.32, "lower_mark_eV": -4.6, "upper_mark_eV": -0.2}, "La 4f": {"electrons_per_atom": 0.2, "centre_eV": -1.95, "lower_mark_eV": -3.7, "upper_mark_eV": -0.1}, "Cu 3d": {"electrons_per_atom": 9.8, "centre_eV": -3.05, "lower_mark_eV": -3.7, "upper_mark_eV": -2.3}}, "states_at_the_fermi_level_per_eV_per_atom": 0.62, "mean_states_per_eV_per_atom_in_ranges_from_the_fermi_level": {"−1.5 to 0 eV": 0.37, "−0.3 to 0 eV": 0.49, "0 to 0.3 eV": 0.58, "0 to 1.5 eV": 0.81}, "shares_at_the_fermi_level_percent": {"La 5d": 25, "Sr 4d": 22, "Cu 3d": 9, "La 4f": 2, "the rest": 41}, "states_at_the_fermi_level_per_eV_per_atom_of_its_element": {"Sr 4d": 0.62, "La 5d": 1.4, "La 4f": 0.13, "Cu 3d": 0.084}}, "ground_state": {"method": "r²SCAN", "program": "our DFT code", "energy_above_hull_meV_per_atom": 44, "magnetic_order": "none"}, "notes_on_the_results": {"notes": ["Within 1.5 eV of the Fermi level the density of states, per eV and atom and averaged over about 0.1 eV, is highest (1.11) at the upper end of that range. Within 1.5 eV of the Fermi level it is lowest (0.23) at −0.50 eV.", "The rest of the states lies in shells that aren't named, such as most elements' outer s, or in no orbital, as between the atoms. At the Fermi level it is so large that the named shells are a poor description. Most metals' empty p shells aren't projected on, so their neighbours' counts and shares take in part of that weight."]}, "run_times": {"this_property": ["Our DFT code, r²SCAN single point with density of states, 2 runs (9 atoms, 324 k-points, 1,936-point k-mesh for the density of states): 16 to 21 s each on 16 vCPUs (AMD EPYC).", "Of these, the runs added for the analysis of the shells (methods run: r²SCAN) used 4.3 vCPU-minutes.", "Of these, the runs added for the analysis of the Fermi level (methods run: r²SCAN) used 5.6 vCPU-minutes.", "A calculation may also rest on runs that weren't added for it."]}}